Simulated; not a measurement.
{"series": "Guests on sites of Te at the coherent twin boundary on (1 1 1) in zinc-blende ZnTe", "what_changes": "the guest", "about": "These values are gathered from the members' own records, and the series may have further members that aren't given here. A pair of members is compared in the methods that have both. The methods disagree on it if two put it in opposite orders, each by more than any stated margin, and it's otherwise too close to tell if one is within that margin. Signs are counted likewise. A percentage is null where the mean size is within the margin. Agreement between methods doesn't show that they're right.", "quantities": [{"quantity": "the segregation energy on the site nearest the fault's middle, in eV", "methods_and_checks": [{"for": ["a vacancy of Te, neutral", "O on a site of Te, neutral", "S on a site of Te, neutral", "Se on a site of Te, neutral"], "about": "Each energy is against a site far from the fault, and is negative where the fault binds the guest. r²SCAN relaxed a member in our DFT code, with plane waves and PAW, and any other functional is a single point on that structure, scaled to its own volume but for HSE06 and TASK. No segregation energy has been checked against a measurement."}, {"for": ["N on a site of Te, at a charge of −1", "P on a site of Te, at a charge of −1", "As on a site of Te, at a charge of −1", "Sb on a site of Te, at a charge of −1"], "about": "Each energy is against a site far from the fault, and is negative where the fault binds the guest. The fault is polar: in r²SCAN an electron's potential energy steps by −0.009 eV across it, as the height rises towards the cation face. So a negative guest lies 0.009 eV higher anywhere below the fault, until free carriers screen the step. Its energies are shifted to count from the crystal on the other side, with the repeated cell's own field taken out. Every method takes r²SCAN's step, so they agree more than they otherwise would. r²SCAN relaxed a member in our DFT code, with plane waves and PAW, and any other functional is a single point on that structure, scaled to its own volume but for HSE06 and TASK. No segregation energy has been checked against a measurement."}, {"for": ["F on a site of Te, at a charge of +1", "Cl on a site of Te, at a charge of +1", "Br on a site of Te, at a charge of +1", "I on a site of Te, at a charge of +1"], "about": "Each energy is against a site far from the fault, and is negative where the fault binds the guest. The fault is polar: in r²SCAN an electron's potential energy steps by −0.009 eV across it, as the height rises towards the cation face. So a positive guest lies 0.009 eV higher anywhere above the fault, until free carriers screen the step. Its energies are shifted to count from the crystal on the other side, with the repeated cell's own field taken out. Every method takes r²SCAN's step, so they agree more than they otherwise would. r²SCAN relaxed a member in our DFT code, with plane waves and PAW, and any other functional is a single point on that structure, scaled to its own volume but for HSE06 and TASK. No segregation energy has been checked against a measurement."}], "members": [{"member": "a vacancy of Te, neutral", "note": "In these narrow cells the rebonded form of such a vacancy differs by up to 0.06 eV in r²SCAN between directions that are alike in the perfect crystal. By an estimate that shifts a site's energy by up to about 0.025 eV, which can be over 100% of it.", "r2SCAN": -0.003, "HSE06": -0.003, "PBEsol": -0.006}, {"member": "N on a site of Te, at a charge of −1", "r2SCAN": 0.039, "HSE06": 0.028, "PBEsol": 0.033}, {"member": "O on a site of Te, neutral", "r2SCAN": -0.017, "HSE06": -0.02, "PBEsol": -0.017}, {"member": "F on a site of Te, at a charge of +1", "r2SCAN": -0.011, "HSE06": -0.009, "PBEsol": -0.015}, {"member": "P on a site of Te, at a charge of −1", "r2SCAN": 0.032, "HSE06": 0.026, "PBEsol": 0.029, "r2SCAN in VASP": 0.027}, {"member": "S on a site of Te, neutral", "r2SCAN": 0.01, "HSE06": 0.006, "PBEsol": 0.008}, {"member": "Cl on a site of Te, at a charge of +1", "r2SCAN": -0.013, "HSE06": -0.011, "PBEsol": -0.014}, {"member": "As on a site of Te, at a charge of −1", "r2SCAN": 0.026, "HSE06": 0.021, "PBEsol": 0.024}, {"member": "Se on a site of Te, neutral", "r2SCAN": 0.007, "HSE06": 0.004, "PBEsol": 0.005}, {"member": "Br on a site of Te, at a charge of +1", "r2SCAN": -0.011, "HSE06": -0.008, "PBEsol": -0.011}, {"member": "Sb on a site of Te, at a charge of −1", "r2SCAN": 0.013, "HSE06": 0.011, "PBEsol": 0.012}, {"member": "I on a site of Te, at a charge of +1", "r2SCAN": -0.013, "HSE06": -0.009, "PBEsol": -0.012}], "agreement": {"margin": 0.01, "all methods": {"on_each_member's_sign": {"agree": 6, "disagree": 0, "too_close_to_tell": 6}, "on_each_pair's_order": {"agree": 43, "disagree": 0, "too_close_to_tell": 23}}, "HSE06 against r2SCAN": {"on_each_member's_sign": {"agree": 6, "disagree": 0, "too_close_to_tell": 6}, "on_each_pair's_order": {"agree": 43, "disagree": 0, "too_close_to_tell": 23}, "mean_difference": -0.00192, "mean_absolute_difference_as_percent_of_the_mean_size": 23.1, "mean_absolute_difference_in_changes_between_members_as_percent_of_their_mean_size": 22.5}, "PBEsol against r2SCAN": {"on_each_member's_sign": {"agree": 9, "disagree": 0, "too_close_to_tell": 3}, "on_each_pair's_order": {"agree": 45, "disagree": 0, "too_close_to_tell": 21}, "mean_difference": -0.00192, "mean_absolute_difference_as_percent_of_the_mean_size": 12.8, "mean_absolute_difference_in_changes_between_members_as_percent_of_their_mean_size": 9.9}}}, {"quantity": "the segregation energy on the next site, 2.2 Å from the fault's middle, in eV", "methods_and_checks": [{"for": ["a vacancy of Te, neutral", "O on a site of Te, neutral", "S on a site of Te, neutral", "Se on a site of Te, neutral"], "about": "Each energy is against a site far from the fault, and is negative where the fault binds the guest. r²SCAN relaxed a member in our DFT code, with plane waves and PAW, and any other functional is a single point on that structure, scaled to its own volume but for HSE06 and TASK. No segregation energy has been checked against a measurement."}, {"for": ["N on a site of Te, at a charge of −1", "P on a site of Te, at a charge of −1", "As on a site of Te, at a charge of −1", "Sb on a site of Te, at a charge of −1"], "about": "Each energy is against a site far from the fault, and is negative where the fault binds the guest. The fault is polar: in r²SCAN an electron's potential energy steps by −0.009 eV across it, as the height rises towards the cation face. So a negative guest lies 0.009 eV higher anywhere below the fault, until free carriers screen the step. Its energies are shifted to count from the crystal on the other side, with the repeated cell's own field taken out. Every method takes r²SCAN's step, so they agree more than they otherwise would. r²SCAN relaxed a member in our DFT code, with plane waves and PAW, and any other functional is a single point on that structure, scaled to its own volume but for HSE06 and TASK. No segregation energy has been checked against a measurement."}, {"for": ["F on a site of Te, at a charge of +1", "Cl on a site of Te, at a charge of +1", "Br on a site of Te, at a charge of +1", "I on a site of Te, at a charge of +1"], "about": "Each energy is against a site far from the fault, and is negative where the fault binds the guest. The fault is polar: in r²SCAN an electron's potential energy steps by −0.009 eV across it, as the height rises towards the cation face. So a positive guest lies 0.009 eV higher anywhere above the fault, until free carriers screen the step. Its energies are shifted to count from the crystal on the other side, with the repeated cell's own field taken out. Every method takes r²SCAN's step, so they agree more than they otherwise would. r²SCAN relaxed a member in our DFT code, with plane waves and PAW, and any other functional is a single point on that structure, scaled to its own volume but for HSE06 and TASK. No segregation energy has been checked against a measurement."}], "members": [{"member": "a vacancy of Te, neutral", "note": "In these narrow cells the rebonded form of such a vacancy differs by up to 0.06 eV in r²SCAN between directions that are alike in the perfect crystal. By an estimate that shifts a site's energy by up to about 0.025 eV, which can be over 100% of it.", "r2SCAN": -0.005, "HSE06": 0.001, "PBEsol": 0.002}, {"member": "N on a site of Te, at a charge of −1", "r2SCAN": 0.026, "HSE06": 0.024, "PBEsol": 0.027}, {"member": "O on a site of Te, neutral", "r2SCAN": 0.009, "HSE06": 0.009, "PBEsol": 0.011}, {"member": "F on a site of Te, at a charge of +1", "r2SCAN": 0.005, "HSE06": 0.006, "PBEsol": 0.006}, {"member": "P on a site of Te, at a charge of −1", "r2SCAN": 0.019, "HSE06": 0.017, "PBEsol": 0.02, "r2SCAN in VASP": 0.014}, {"member": "S on a site of Te, neutral", "r2SCAN": 0.006, "HSE06": 0.006, "PBEsol": 0.007}, {"member": "Cl on a site of Te, at a charge of +1", "r2SCAN": 0.002, "HSE06": 0.004, "PBEsol": 0.004}, {"member": "As on a site of Te, at a charge of −1", "r2SCAN": 0.018, "HSE06": 0.016, "PBEsol": 0.019}, {"member": "Se on a site of Te, neutral", "r2SCAN": 0.004, "HSE06": 0.004, "PBEsol": 0.005}, {"member": "Br on a site of Te, at a charge of +1", "r2SCAN": 0.0, "HSE06": 0.002, "PBEsol": 0.002}, {"member": "Sb on a site of Te, at a charge of −1", "r2SCAN": 0.014, "HSE06": 0.013, "PBEsol": 0.015}, {"member": "I on a site of Te, at a charge of +1", "r2SCAN": -0.004, "HSE06": -0.002, "PBEsol": -0.004}], "agreement": {"margin": 0.01, "all methods": {"on_each_member's_sign": {"agree": 4, "disagree": 0, "too_close_to_tell": 8}, "on_each_pair's_order": {"agree": 25, "disagree": 0, "too_close_to_tell": 41}}, "HSE06 against r2SCAN": {"on_each_member's_sign": {"agree": 4, "disagree": 0, "too_close_to_tell": 8}, "on_each_pair's_order": {"agree": 25, "disagree": 0, "too_close_to_tell": 41}, "mean_difference": 0.0005, "mean_absolute_difference_as_percent_of_the_mean_size": null, "mean_absolute_difference_in_changes_between_members_as_percent_of_their_mean_size": 22.7}, "PBEsol against r2SCAN": {"on_each_member's_sign": {"agree": 4, "disagree": 0, "too_close_to_tell": 8}, "on_each_pair's_order": {"agree": 28, "disagree": 0, "too_close_to_tell": 38}, "mean_difference": 0.00167, "mean_absolute_difference_as_percent_of_the_mean_size": null, "mean_absolute_difference_in_changes_between_members_as_percent_of_their_mean_size": 13.1}}}]}